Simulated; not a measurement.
{"series": "Ordered monolayers: R–PO(OH)₂ → RPO₃H* + ½ H₂; bare CoSi₂(111), ending in a Si–Co–Si trilayer; 4.10 molecules per nm²", "what_changes": "the tail", "about": "These values are gathered from the members' own records, and the series may have further members that aren't given here. A pair of members is compared in the methods that have both. The methods disagree on it if two put it in opposite orders, each by more than any stated margin, and it's otherwise too close to tell if one is within that margin. Signs are counted likewise. A percentage is null where the mean size is within the margin. Agreement between methods doesn't show that they're right.", "quantities": [{"quantity": "the energy of the equation, per molecule, in eV", "methods_and_checks": ["Plane-wave PAW DFT in VASP 6.6.1, at 0 K with no vibrations. rev-vdW-DF2 relaxed the structures, and r²SCAN+rVV10, optB88-vdW and BEEF-vdW are single points on those. These calculations missed our marks against measured monolayers, as their changes of work function are off by 69 to 87%, mostly too negative, and their energies are unchecked. A second, harder search of 55 random layers found a packing over 0.1 eV lower for 3 of them, by up to 0.3 eV (16%). It moved their changes of work function, which depend strongly on the packing, by about 0.14 eV (12%) on average, and by up to 1.6 eV."], "members": [{"member": "R = butyl", "note": "Another packing fell 0.31 eV a molecule lower in rev-vdW-DF2, as an acidic H went to a metal atom, or came free, so this layer may not last.", "rev-vdW-DF2": -2.27, "r²SCAN+rVV10": -2.52, "optB88-vdW": -2.42, "BEEF-vdW": -1.94}, {"member": "R = phenyl", "note": "A proton has passed between the cell's heads, which hold 0 and 2 acidic H, so the equation gives only their average form. One of the face's Co has moved by 1.0 Å under the layer, and the values include that change of the face.", "rev-vdW-DF2": -2.37, "r²SCAN+rVV10": -2.73, "optB88-vdW": -2.44, "BEEF-vdW": -1.92}, {"member": "R = octyl", "note": "Another packing fell 0.28 eV a molecule lower in rev-vdW-DF2, as an acidic H went to a metal atom, or came free, so this layer may not last. A proton has passed between the cell's heads, which hold 0 and 2 acidic H, so the equation gives only their average form. One of the face's Co has moved by 1.0 Å under the layer, and the values include that change of the face.", "rev-vdW-DF2": -2.57, "r²SCAN+rVV10": -2.88, "optB88-vdW": -2.79, "BEEF-vdW": -2.11}, {"member": "R = dodecyl", "note": "A proton has passed between the cell's heads, which hold 0 and 2 acidic H, so the equation gives only their average form. One of the face's Co has moved by 1.2 Å under the layer, and the values include that change of the face.", "rev-vdW-DF2": -2.97, "r²SCAN+rVV10": -3.35, "optB88-vdW": -3.28, "BEEF-vdW": -2.47}, {"member": "R = octadecyl", "note": "A proton has passed between the cell's heads, which hold 0 and 2 acidic H, so the equation gives only their average form. One of the face's Co has moved by 1.1 Å under the layer, and the values include that change of the face.", "rev-vdW-DF2": -3.48, "r²SCAN+rVV10": -3.86, "optB88-vdW": -4.01, "BEEF-vdW": -2.88}], "agreement": {"margin": 0.1, "all methods": {"on_each_member's_sign": {"agree": 5, "disagree": 0}, "on_each_pair's_order": {"agree": 9, "disagree": 0, "too_close_to_tell": 1}}, "r²SCAN+rVV10 against rev-vdW-DF2": {"on_each_member's_sign": {"agree": 5, "disagree": 0}, "on_each_pair's_order": {"agree": 9, "disagree": 0, "too_close_to_tell": 1}, "mean_difference": -0.336, "mean_absolute_difference_as_percent_of_the_mean_size": 12.3, "mean_absolute_difference_in_changes_between_members_as_percent_of_their_mean_size": 10.9}, "optB88-vdW against rev-vdW-DF2": {"on_each_member's_sign": {"agree": 5, "disagree": 0}, "on_each_pair's_order": {"agree": 9, "disagree": 0, "too_close_to_tell": 1}, "mean_difference": -0.256, "mean_absolute_difference_as_percent_of_the_mean_size": 9.4, "mean_absolute_difference_in_changes_between_members_as_percent_of_their_mean_size": 35.8}, "BEEF-vdW against rev-vdW-DF2": {"on_each_member's_sign": {"agree": 5, "disagree": 0}, "on_each_pair's_order": {"agree": 9, "disagree": 0, "too_close_to_tell": 1}, "mean_difference": 0.468, "mean_absolute_difference_as_percent_of_the_mean_size": 17.1, "mean_absolute_difference_in_changes_between_members_as_percent_of_their_mean_size": 19.5}}}, {"quantity": "the change of work function, in eV", "methods_and_checks": ["Plane-wave PAW DFT in VASP 6.6.1, at 0 K with no vibrations. rev-vdW-DF2 relaxed the structures, and r²SCAN+rVV10, optB88-vdW and BEEF-vdW are single points on those. These calculations missed our marks against measured monolayers, as their changes of work function are off by 69 to 87%, mostly too negative, and their energies are unchecked. A second, harder search of 55 random layers found a packing over 0.1 eV lower for 3 of them, by up to 0.3 eV (16%). It moved their changes of work function, which depend strongly on the packing, by about 0.14 eV (12%) on average, and by up to 1.6 eV."], "members": [{"member": "R = butyl", "note": "Another packing fell 0.31 eV a molecule lower in rev-vdW-DF2, as an acidic H went to a metal atom, or came free, so this layer may not last.", "rev-vdW-DF2": -1.88, "r²SCAN+rVV10": -2.04, "optB88-vdW": -1.84, "BEEF-vdW": -1.85}, {"member": "R = phenyl", "note": "A proton has passed between the cell's heads, which hold 0 and 2 acidic H, so the equation gives only their average form. One of the face's Co has moved by 1.0 Å under the layer, and the values include that change of the face.", "rev-vdW-DF2": -2.79, "r²SCAN+rVV10": -3.02, "optB88-vdW": -2.78, "BEEF-vdW": -2.75}, {"member": "R = octyl", "note": "Another packing fell 0.28 eV a molecule lower in rev-vdW-DF2, as an acidic H went to a metal atom, or came free, so this layer may not last. A proton has passed between the cell's heads, which hold 0 and 2 acidic H, so the equation gives only their average form. One of the face's Co has moved by 1.0 Å under the layer, and the values include that change of the face.", "rev-vdW-DF2": -2.8, "r²SCAN+rVV10": -2.99, "optB88-vdW": -2.79, "BEEF-vdW": -2.78}, {"member": "R = dodecyl", "note": "A proton has passed between the cell's heads, which hold 0 and 2 acidic H, so the equation gives only their average form. One of the face's Co has moved by 1.2 Å under the layer, and the values include that change of the face.", "rev-vdW-DF2": -3.07, "r²SCAN+rVV10": -3.31, "optB88-vdW": -3.07, "BEEF-vdW": -3.07}, {"member": "R = octadecyl", "note": "A proton has passed between the cell's heads, which hold 0 and 2 acidic H, so the equation gives only their average form. One of the face's Co has moved by 1.1 Å under the layer, and the values include that change of the face.", "rev-vdW-DF2": -3.08, "r²SCAN+rVV10": -3.31, "optB88-vdW": -3.08, "BEEF-vdW": -3.07}], "agreement": {"margin": 0.3, "all methods": {"on_each_member's_sign": {"agree": 5, "disagree": 0}, "on_each_pair's_order": {"agree": 4, "disagree": 0, "too_close_to_tell": 6}}, "r²SCAN+rVV10 against rev-vdW-DF2": {"on_each_member's_sign": {"agree": 5, "disagree": 0}, "on_each_pair's_order": {"agree": 4, "disagree": 0, "too_close_to_tell": 6}, "mean_difference": -0.21, "mean_absolute_difference_as_percent_of_the_mean_size": 7.7, "mean_absolute_difference_in_changes_between_members_as_percent_of_their_mean_size": 7.5}, "optB88-vdW against rev-vdW-DF2": {"on_each_member's_sign": {"agree": 5, "disagree": 0}, "on_each_pair's_order": {"agree": 4, "disagree": 0, "too_close_to_tell": 6}, "mean_difference": 0.012, "mean_absolute_difference_as_percent_of_the_mean_size": 0.4, "mean_absolute_difference_in_changes_between_members_as_percent_of_their_mean_size": 3.4}, "BEEF-vdW against rev-vdW-DF2": {"on_each_member's_sign": {"agree": 5, "disagree": 0}, "on_each_pair's_order": {"agree": 4, "disagree": 0, "too_close_to_tell": 6}, "mean_difference": 0.02, "mean_absolute_difference_as_percent_of_the_mean_size": 0.7, "mean_absolute_difference_in_changes_between_members_as_percent_of_their_mean_size": 3.7}}}]}